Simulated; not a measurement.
{"series": "Local modes of Nb_Hf–N_i in monoclinic HfO₂, by charge", "what_changes": "the charge", "about": "These values are gathered from the members' own records, and the series may have further members that aren't given here. A pair of members is compared in the methods that have both. The methods disagree on it if two put it in opposite orders, each by more than any stated margin, and it's otherwise too close to tell if one is within that margin. Signs are counted likewise. A percentage is null where the mean size is within the margin. Agreement between methods doesn't show that they're right.", "quantities": [{"quantity": "the harmonic wavenumber of the highest local vibrational mode of the defect's light atoms and their neighbours, in cm⁻¹", "methods_and_checks": ["Plane-wave PAW DFT in VASP, by finite displacements, in cells of 64 to 224 sites. Each method relaxes the defect itself, on one fixed lattice. A mode counts as local only outside the host's phonon bands, so a defect with none may still vibrate faster than one whose mode lies in a gap between them. Another method's value is for the mode that is highest in r²SCAN, though it may not be that method's own highest. It's r²SCAN's value times their ratio, which may be from a smaller cell or fewer k-points. A small v is a vacancy. For modes of heavier atoms, r²SCAN passed a check against 45 measured lines in semiconductors, with none in an oxide. It found no mode for one. Its harmonic values of the rest were 2.0% off on average and 9% at worst, and its changes between defects in one host were 8% off, with the right sign in 269 of the 270 that were over 3%. HSE06 was about 2% off, and PBEsol and RPBE 3 to 4% too low."], "members": [{"member": "0", "note": "In r²SCAN it lies 14% above the host's phonon bands. The light atom with the largest share is N (56%), which is nearest to O at 1.47 Å and Nb at 2.02 Å. Its form may be metastable in r²SCAN.", "r²SCAN": 938.0, "HSE06": 1002.0, "PBEsol": 947.0, "RPBE": 912.0}, {"member": "+2", "note": "In r²SCAN it lies 10% above the host's phonon bands. The light atom with the largest share is N (52%), which is nearest to O at 1.44 Å and O at 1.49 Å.", "r²SCAN": 905.0, "HSE06": 973.0, "PBEsol": 898.0, "RPBE": 875.0}, {"member": "+4", "note": "In r²SCAN it lies 23% above the host's phonon bands. The light atom with the largest share is N (72%), which is nearest to O at 1.40 Å and O at 1.43 Å.", "r²SCAN": 1009.0, "HSE06": 1060.0, "PBEsol": 988.0, "RPBE": 981.0}], "agreement": {"margin": 10.0, "all methods": {"on_each_member's_sign": {"agree": 3, "disagree": 0}, "on_each_pair's_order": {"agree": 3, "disagree": 0}}, "HSE06 against r²SCAN": {"on_each_member's_sign": {"agree": 3, "disagree": 0}, "on_each_pair's_order": {"agree": 3, "disagree": 0}, "mean_difference": 61.0, "mean_absolute_difference_as_percent_of_the_mean_size": 6.4, "mean_absolute_difference_in_changes_between_members_as_percent_of_their_mean_size": 16.3}, "PBEsol against r²SCAN": {"on_each_member's_sign": {"agree": 3, "disagree": 0}, "on_each_pair's_order": {"agree": 3, "disagree": 0}, "mean_difference": -6.33, "mean_absolute_difference_as_percent_of_the_mean_size": 1.3, "mean_absolute_difference_in_changes_between_members_as_percent_of_their_mean_size": 28.8}, "RPBE against r²SCAN": {"on_each_member's_sign": {"agree": 3, "disagree": 0}, "on_each_pair's_order": {"agree": 3, "disagree": 0}, "mean_difference": -28.0, "mean_absolute_difference_as_percent_of_the_mean_size": 2.9, "mean_absolute_difference_in_changes_between_members_as_percent_of_their_mean_size": 3.8}}}]}